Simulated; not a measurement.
{"material": "Fd-3m Si(100) on Pm-3m PbTiO₃(100)", "family": "junctions of semiconductors and insulators", "design": {"substrate": "PbTiO3 Pm-3m", "film": "Si", "fit": 1}, "method": "One abrupt interface between two stoichiometric slabs in vacuum, at 0 K, with the film strained to the substrate. Indices are on the axes of each space group's standard setting. Each crystal was relaxed beforehand in r²SCAN+rVV10 in VASP. The learned potential PET-MAD ranked its faces and endings, and with D3 chose the arrangement, and but for magnetic metals and some other magnets set the film's thinning and inner displacements and each slab's far face, which DFT holds as they are. r²SCAN+rVV10 in our DFT code (PAW, 480 eV, dipole correction) relaxed up to 6 Å on each side of the interface, and the same atoms of each slab alone, for up to three pairs of endings. The values are those of the pair with the highest work of separation less the cost of its two cuts, which is the potential's less what the bare slabs gain in DFT. Band edges are those of the unstrained bulk crystals in HSE06, plus any spin–orbit shift from r²SCAN in VASP, lined up by the atoms' potentials in each slab's middle, and followed to the interface along any field there.", "check_against_measurements": {"summary": "The valence offsets were compared with published measurements on 103 pairs, whatever face was measured, and the conduction offsets on 40, many of them derived from measured gaps. They were 0.91 and 0.93 eV off (root mean square). Half of the valence offsets were within 0.38 eV, but 19 missed by over 1 eV, and the worst by 3.9 eV. Sorted afterwards, those with a face that is said to be made neutral by a partly filled plane, or with a warning of a field, did no better than predicting no change, and those with a gap of over 6 eV were about 1.2 eV off. The work and the dipole are unchecked. About a fifth of the library was added after this comparison: most of its magnets, ordered alloys and semimetals, every crystal of over 24 atoms, and those with Pr, Nd or a noble gas.", "properties": {"valence offset": {"bar": "missed, with a mean error in a change of 0.92 eV, against a bar of 0.35 and 1.76 for predicting no change", "least_change_taken_as_resolved": "0.95 eV"}, "conduction offset": {"bar": "missed, with a mean error in a change of 0.70 eV, against a bar of 0.35 and 1.42 for predicting no change", "least_change_taken_as_resolved": "0.95 eV"}}}, "known_limit": "Our DFT code often warns that a k-mesh, which is shifted off Γ, lacks the crystal's symmetry. For 107 bulk crystals with that warning, the HSE06 gaps were within 0.1 eV of VASP's. Its effect on the slabs is untested.", "warnings": ["Nothing tests how far the two crystals would react in time, or whether this interface could be grown. Other faces, endings or oxygen contents can give very different values."], "caution": "Some of these results are doubtful; see the notes after them.", "substrate": {"formula": "PbTiO3", "space_group": "Pm-3m", "lattice_lengths_A": [3.93, 3.93, 3.93], "face": "(100)", "cells_in_the_ending": 1, "outer_planes_before_relaxing": "TiO₂, PbO at 2.0 Å", "on_the_relaxed_bare_face": "each element's outermost atom lies at a depth of 0.0 Å for O, 0.1 Å for Ti and 1.8 Å for Pb", "hse06_gap_eV": 2.71, "r2scan_rvv10_gap_without_spin_orbit_coupling_eV": 1.91, "spin_orbit_coupling_included": true, "bare_ionisation_energy_eV": 6.32, "bare_electron_affinity_eV": 3.61}, "film": {"formula": "Si", "space_group": "Fd-3m", "lattice_lengths_A": [5.431, 5.431, 5.431], "face": "(100)", "cells_in_the_ending": 1, "outer_planes_before_relaxing": "Si, Si at 1.4 Å, Si at 2.7 Å", "note": "The lattice lengths are the unstrained crystal's, and the bare levels the strained film's.", "hse06_gap_eV": 1.12, "r2scan_rvv10_gap_without_spin_orbit_coupling_eV": 0.72, "spin_orbit_coupling_included": false, "bare_ionisation_energy_eV": 5.8, "bare_electron_affinity_eV": 4.68}, "fit": "1 cell of Si(100) on 1 of PbTiO₃(100), with [01-1] along [010], in 15.4 Å² and 44 atoms; the film is strained by +2.3% and +2.3% in the plane and −2.0% along its normal", "values": {"valence_offset_eV": 1.9, "conduction_offset_eV": 0.31, "work_of_separation_J_per_m2": 2.26, "shortest_distance_across_A": 1.75, "interface_dipole_eV": 1.38, "alignment": "staggered (type II), with the lower conduction edge in PbTiO₃ and the higher valence edge in Si"}, "standard_errors": {}, "definitions": {"valence_offset_eV": "The film's valence edge less the substrate's.", "conduction_offset_eV": "The film's conduction edge less the substrate's.", "work_of_separation_J_per_m2": "The energy to part the interface into two relaxed slabs, with the film still strained.", "shortest_distance_across_A": "The shortest distance between an atom of the substrate and one of the film.", "interface_dipole_eV": "How far joining raises the film's levels against the substrate's, from where a common vacuum level puts them."}, "search": ["the learned potential PET-MAD, with D3's dispersion, relaxed 32 placings of 2 pairs of endings, and has a work of separation of 2.16 J/m² for this one", "PbTiO₃ ends, before relaxing and in one cell of its face, in TiO₂, PbO at 2.0 Å", "Si ends, before relaxing and in one cell of its face, in Si, Si at 1.4 Å, Si at 2.7 Å", "the far face of Si, away from the interface, is capped with hydrogen, which the count of atoms includes"], "other_endings": ["in the same DFT with PbTiO₃ ending in PbO, TiO₂ at 2.0 Å, which ranks 0.15 J/m² behind: valence offset +1.86 eV, conduction offset +0.27 eV, dipole +2.43 eV and work of separation 2.11 J/m², with a bare ionisation energy of 5.23 eV for PbTiO₃ and Si–O nearest across (its joined cell's furthest atom, of Si, moved 0.61 Å; less sure, for states deep in a bare slab's gap)"], "bonding": "shortest distance across 1.75 Å (Si–O, the film's atom first); contacts within 1.17 times their covalent radii and 0.7 Å of both atoms' shortest: Si–O 6.5 per nm² at 1.75 Å", "structure": {"cell_A": [[3.93, 0.0, 0.0], [0.0, 3.93, 0.0], [0.0, 0.0, 56.0]], "symbols": "Pb O Ti O O Pb O Ti O O Pb O Ti O O Pb O Ti O O Pb O Ti O O Si Si Si Si Si Si Si Si Si Si Si Si Si Si Si Si Si H H", "substrate_atoms": 25, "positions_from_the_learned_potential_A": [[0.44, 0.05, 6.96], [1.83, 1.96, 6.95], [2.09, 1.99, 8.82], [3.89, 1.93, 8.87], [1.84, 3.92, 8.83], [0.21, 0.03, 10.88], [1.88, 1.95, 10.84], [1.96, 1.96, 12.8], [0.0, 1.96, 12.8], [1.96, 0.0, 12.8], [0.0, 0.0, 14.77], [1.96, 1.96, 14.77], [1.96, 1.96, 16.73], [0.0, 1.96, 16.73], [1.96, 0.0, 16.73], [0.0, 0.0, 18.7], [1.96, 1.96, 18.7], [1.95, 1.88, 20.63], [0.02, 2.05, 20.68], [1.99, 0.05, 20.65], [3.87, 3.61, 22.61], [2.0, 2.12, 22.64], [1.82, 1.78, 24.59], [0.03, 1.91, 24.52], [2.02, 3.88, 24.94], [1.75, 3.71, 47.7], [2.07, 1.75, 46.43], [0.1, 1.74, 45.1], [0.07, 3.71, 43.77], [2.04, 3.7, 42.44], [2.04, 1.74, 41.11], [0.07, 1.74, 39.78], [0.07, 3.7, 38.45], [2.04, 3.7, 37.12], [2.04, 1.74, 35.79], [0.07, 1.74, 34.45], [0.07, 3.7, 33.12], [2.04, 3.7, 31.79], [2.04, 1.74, 30.46], [0.07, 1.77, 29.13], [0.09, 3.73, 27.79], [2.06, 3.31, 26.58], [2.36, 3.71, 49.05], [0.29, 3.71, 47.95]], "relaxed_positions_A": [[0.44, 0.05, 6.96], [1.83, 1.96, 6.95], [2.09, 1.99, 8.82], [3.89, 1.93, 8.87], [1.84, 3.92, 8.83], [0.21, 0.03, 10.88], [1.88, 1.95, 10.84], [1.96, 1.96, 12.8], [0.0, 1.96, 12.8], [1.96, 0.0, 12.8], [0.0, 0.0, 14.77], [1.96, 1.96, 14.77], [1.96, 1.96, 16.73], [0.0, 1.96, 16.73], [1.96, 0.0, 16.73], [0.0, 0.0, 18.7], [1.96, 1.96, 18.7], [1.94, 1.88, 20.66], [0.01, 2.03, 20.67], [1.99, 0.04, 20.65], [3.86, 3.62, 22.64], [2.0, 2.09, 22.64], [1.82, 1.78, 24.59], [0.02, 1.87, 24.53], [2.03, 3.84, 24.85], [1.76, 3.77, 47.68], [2.07, 1.81, 46.42], [0.11, 1.8, 45.09], [0.08, 3.77, 43.76], [2.04, 3.76, 42.43], [2.04, 1.8, 41.1], [0.08, 1.8, 39.77], [0.08, 3.76, 38.44], [2.04, 3.76, 37.11], [2.04, 1.8, 35.78], [0.08, 1.8, 34.44], [0.08, 3.76, 33.11], [2.04, 3.76, 31.78], [2.04, 1.8, 30.44], [0.08, 1.83, 29.1], [0.1, 3.8, 27.74], [2.07, 3.35, 26.53], [2.36, 3.77, 49.04], [0.3, 3.77, 47.94]], "largest_force_eV_per_A": 0.055}, "notes_on_the_results": {"warnings": ["Alone, the slab of Si has states deep in its gap, as a face that isn't fully reconstructed does. Its bare levels, the dipole and the work may therefore be far from a real surface's, and so may the line-up where the crystals hardly bond."]}, "run_times": ["structure search with the learned potential PET-MAD and D3 (44 atoms): 128 s on 16 vCPUs (AMD EPYC).", "r²SCAN+rVV10 potentials and edges of a bulk crystal in our DFT code, 2 runs (2 to 5 atoms): 5 to 7 s each on 16 vCPUs (AMD EPYC, Intel Xeon).", "HSE06 band edges of a bulk crystal in our DFT code, 2 runs (2 to 5 atoms): 5 to 6 s each on 16 vCPUs (AMD EPYC, Intel Xeon).", "r²SCAN+rVV10 relaxation of a slab in our DFT code, 5 runs (19 to 44 atoms): 25 to 121 s each on 16 vCPUs (Intel Xeon).", "r²SCAN+rVV10 single point of a slab in our DFT code, 5 runs (19 to 44 atoms): 10 to 58 s each on 16 vCPUs (Intel Xeon)."]}